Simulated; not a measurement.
{"solid": "Co2P", "about": "A crystal that was tested as a rival to conductors in their atomic layer deposition. It may be unstable, or no solid at these temperatures. It was relaxed from 2 structures of databases, of which the lowest goes on, with no shaking. No other forms were searched, so this needn't be the lowest or the usual one.", "method": "Plane-wave PAW DFT, with no Hubbard U or spin–orbit coupling. rev-vdW-DF2 made the structures, and the other functionals are single points on those. Each energy had a search for lower electronic states, and is extrapolated to no smearing. optB88-vdW is close kin to rev-vdW-DF2, so their agreement shows little, and RPBE has no dispersion, which leaves layered and molecular crystals strained or unbound. Every functional's thermal terms come from rev-vdW-DF2's harmonic phonons (by phonopy), at a fixed volume, with no electronic, magnetic or configurational entropy. Melting, sublimation and other changes of phase are ignored.", "lab_check": "This sort of solid hasn't been checked against measurements here.", "formation_in_eV_an_atom": {"from": "solid Co and black phosphorus", "static_energy": {"rev-vdW-DF2": -0.523, "r²SCAN+rVV10": -0.431, "optB88-vdW": -0.465, "RPBE": -0.472}, "agreement_on_that": "The methods agree on the sign, and range over 0.09 eV an atom, or 19% of their mean.", "enthalpy_at_298_K": {"rev-vdW-DF2": -0.521, "r²SCAN+rVV10": -0.429, "optB88-vdW": -0.463, "RPBE": -0.47}, "free_energy_at_200_°C": {"rev-vdW-DF2": -0.515, "r²SCAN+rVV10": -0.422, "optB88-vdW": -0.456, "RPBE": -0.463}, "free_energy_at_300_°C": {"rev-vdW-DF2": -0.513, "r²SCAN+rVV10": -0.42, "optB88-vdW": -0.455, "RPBE": -0.462}, "free_energy_at_400_°C": {"rev-vdW-DF2": -0.511, "r²SCAN+rVV10": -0.419, "optB88-vdW": -0.453, "RPBE": -0.46}}, "in_rev-vdW-DF2": {"space_group": "Pnma (62)", "volume_in_Å³_an_atom": 10.5, "shortest_distances_in_Å": {"Co–Co": 2.513, "Co–P": 2.141, "P–P": 3.227}, "structure": {"cell": {"a_Å": 5.487, "b_Å": 3.497, "c_Å": 6.57, "alpha": 90.0, "beta": 90.0, "gamma": 90.0}, "fractional_positions": "Co 0.5324 0.7500 0.1684; Co 0.4676 0.2500 0.8316; Co 0.0324 0.7500 0.3316; Co 0.9676 0.2500 0.6684; Co 0.8555 0.2500 0.0656; Co 0.1445 0.7500 0.9344; Co 0.3555 0.2500 0.4344; Co 0.6445 0.7500 0.5656; P 0.2497 0.2500 0.1207; P 0.7503 0.7500 0.8793; P 0.7497 0.2500 0.3793; P 0.2503 0.7500 0.6207"}, "other_forms": [{"space_group": "P-62m (189)", "higher_by_eV_an_atom": 0.024}], "phonons": {"atoms_in_the_supercell": 48, "highest_in_cm⁻¹_with_no_LO–TO_splitting": 452, "zero_point_energy_in_eV_an_atom": 0.047, "entropy_at_298_K_in_J/K_a_mole_of_formula_units": 73.5}}, "moments_in_μB": {"rev-vdW-DF2": {"largest_on_an_atom": 0.13, "net_a_formula_unit": 0.22}, "r²SCAN+rVV10": {"largest_on_an_atom": 1.16, "net_a_formula_unit": 0.0}, "optB88-vdW": {"largest_on_an_atom": 0.15, "net_a_formula_unit": 0.25}, "RPBE": {"largest_on_an_atom": 0.25, "net_a_formula_unit": 0.4}}, "doubts": ["Only collinear magnetic orders that fit this cell were searched.", "Some of these results are doubtful; see the notes after them."], "notes_on_the_results": {"doubts": ["In rev-vdW-DF2 the search couldn't confirm that its electronic state is the lowest.", "In optB88-vdW the search couldn't confirm that its electronic state is the lowest.", "In RPBE the search couldn't confirm that its electronic state is the lowest."]}, "run_times": ["rev-vdW-DF2 relaxation of a crystal, 2 runs (9 to 12 atoms): 14 to 34 s each on 16 vCPUs (AMD EPYC).", "rev-vdW-DF2 single point, with a search for lower electronic states, 2 runs (9 to 12 atoms): 33 to 62 s each on 16 vCPUs (AMD EPYC).", "r²SCAN+rVV10 single point, with a search for lower electronic states (12 atoms): 210 s on 16 vCPUs (AMD EPYC).", "optB88-vdW single point, with a search for lower electronic states (12 atoms): 40 s on 16 vCPUs (AMD EPYC).", "RPBE single point, with a search for lower electronic states (12 atoms): 39 s on 16 vCPUs (AMD EPYC).", "rev-vdW-DF2 forces for phonopy's finite displacements, in the DFT code (48 atoms): 589 s on 16 vCPUs (AMD EPYC)."]}